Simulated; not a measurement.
{"series": "Ordered monolayers: R = ethyl; R–PO(OH)₂ → RPO₃H* + ½ H₂", "what_changes": "the face", "about": "These values are gathered from the members' own records, and the series may have further members that aren't given here. A pair of members is compared in the methods that have both. The methods disagree on it if two put it in opposite orders, each by more than any stated margin, and it's otherwise too close to tell if one is within that margin. Signs are counted likewise. A percentage is null where the mean size is within the margin. Agreement between methods doesn't show that they're right.", "quantities": [{"quantity": "the energy of the equation, per molecule, in eV"}, {"quantity": "the change of work function, in eV", "methods_and_checks": ["Plane-wave PAW DFT in VASP 6.6.1, at 0 K with no vibrations. rev-vdW-DF2 relaxed the structures, and r²SCAN+rVV10, optB88-vdW and BEEF-vdW are single points on those. Each member's value is that of its density nearest to close packing, of up to three, leaving out any so crowded that a sparser layer is over 0.1 eV lower per molecule and lower even per area, and if possible any with an unbound molecule. Its note gives that density, which also moves its values. These calculations missed our marks against measured monolayers, as their changes of work function are off by 69 to 87%, mostly too negative, and their energies are unchecked. A second, harder search of 55 random layers found a packing over 0.1 eV lower for 3 of them, by up to 0.3 eV (16%). It moved their changes of work function, which depend strongly on the packing, by about 0.14 eV (12%) on average, and by up to 1.6 eV."], "members": [{"member": "bare Ag(111)", "note": "At 4.63 molecules per nm².", "rev-vdW-DF2": -0.87, "r²SCAN+rVV10": -0.78, "optB88-vdW": -0.8, "BEEF-vdW": -0.61}, {"member": "bare Al(111)", "note": "At 4.84 molecules per nm². This slab is thin: in single points with six more planes, three layers bound 0.05 to 0.14 eV (3 to 4%) more weakly, and their changes of work function were up to 0.1 eV (8%) more negative.", "rev-vdW-DF2": -2.14, "r²SCAN+rVV10": -2.27, "optB88-vdW": -2.09, "BEEF-vdW": -2.06}, {"member": "bare Au(111)", "note": "At 4.58 molecules per nm².", "rev-vdW-DF2": -1.21, "r²SCAN+rVV10": -1.05, "optB88-vdW": -1.15, "BEEF-vdW": -0.95}, {"member": "bare Co(0001)", "note": "At 4.76 molecules per nm².", "rev-vdW-DF2": -1.68, "r²SCAN+rVV10": -1.72, "optB88-vdW": -1.65, "BEEF-vdW": -1.48}, {"member": "bare Cu(100)", "note": "At 4.51 molecules per nm².", "rev-vdW-DF2": -0.98, "r²SCAN+rVV10": -0.99, "optB88-vdW": -0.93, "BEEF-vdW": -0.8}, {"member": "bare Cu(111)", "note": "At 4.55 molecules per nm².", "rev-vdW-DF2": -1.13, "r²SCAN+rVV10": -1.19, "optB88-vdW": -1.07, "BEEF-vdW": -0.97}, {"member": "bare Ir(111)", "note": "At 4.49 molecules per nm². ", "rev-vdW-DF2": -2.44, "r²SCAN+rVV10": -2.4, "optB88-vdW": -2.38, "BEEF-vdW": -2.25}, {"member": "bare Mo(110)", "note": "At 4.77 molecules per nm².", "rev-vdW-DF2": -2.77, "r²SCAN+rVV10": -2.83, "optB88-vdW": -2.73, "BEEF-vdW": -2.58}, {"member": "bare Ni(111)", "note": "At 4.81 molecules per nm².", "rev-vdW-DF2": -1.29, "r²SCAN+rVV10": -1.19, "optB88-vdW": -1.24, "BEEF-vdW": -1.11}, {"member": "bare NiAl(110)", "note": "At 4.33 molecules per nm².", "rev-vdW-DF2": -1.96, "r²SCAN+rVV10": -2.07, "optB88-vdW": -1.94, "BEEF-vdW": -1.9}, {"member": "bare Pt(111)", "note": "At 5.00 molecules per nm². One of the face's Pt has moved by 0.9 Å under the layer, and the values include that change of the face.", "rev-vdW-DF2": -2.38, "r²SCAN+rVV10": -2.32, "optB88-vdW": -2.35, "BEEF-vdW": -2.17}, {"member": "bare Rh(111)", "note": "At 4.60 molecules per nm².", "rev-vdW-DF2": -2.41, "r²SCAN+rVV10": -2.3, "optB88-vdW": -2.36, "BEEF-vdW": -2.17}, {"member": "bare Ru(0001)", "note": "At 4.54 molecules per nm².", "rev-vdW-DF2": -2.75, "r²SCAN+rVV10": -2.71, "optB88-vdW": -2.7, "BEEF-vdW": -2.51}, {"member": "bare RuAl(110)", "note": "At 3.99 molecules per nm².", "rev-vdW-DF2": -1.18, "r²SCAN+rVV10": -1.18, "optB88-vdW": -1.16, "BEEF-vdW": -1.06}, {"member": "bare Ta(110)", "note": "At 4.35 molecules per nm².", "rev-vdW-DF2": -2.57, "r²SCAN+rVV10": -2.77, "optB88-vdW": -2.53, "BEEF-vdW": -2.48}, {"member": "bare TiN(100)", "note": "At 4.48 molecules per nm².", "rev-vdW-DF2": 0.39, "r²SCAN+rVV10": 0.55, "optB88-vdW": 0.43, "BEEF-vdW": 0.53}, {"member": "bare W(110)", "note": "At 4.72 molecules per nm².", "rev-vdW-DF2": -3.14, "r²SCAN+rVV10": -3.25, "optB88-vdW": -3.09, "BEEF-vdW": -3.01}], "agreement": {"margin": 0.3, "all methods": {"on_each_member's_sign": {"agree": 17, "disagree": 0}, "on_each_pair's_order": {"agree": 106, "disagree": 0, "too_close_to_tell": 30}}, "r²SCAN+rVV10 against rev-vdW-DF2": {"on_each_member's_sign": {"agree": 17, "disagree": 0}, "on_each_pair's_order": {"agree": 107, "disagree": 0, "too_close_to_tell": 29}, "mean_difference": 0.00235, "mean_absolute_difference_as_percent_of_the_mean_size": 4.7, "mean_absolute_difference_in_changes_between_members_as_percent_of_their_mean_size": 12.0}, "optB88-vdW against rev-vdW-DF2": {"on_each_member's_sign": {"agree": 17, "disagree": 0}, "on_each_pair's_order": {"agree": 111, "disagree": 0, "too_close_to_tell": 25}, "mean_difference": 0.0453, "mean_absolute_difference_as_percent_of_the_mean_size": 2.5, "mean_absolute_difference_in_changes_between_members_as_percent_of_their_mean_size": 1.6}, "BEEF-vdW against rev-vdW-DF2": {"on_each_member's_sign": {"agree": 17, "disagree": 0}, "on_each_pair's_order": {"agree": 108, "disagree": 0, "too_close_to_tell": 28}, "mean_difference": 0.172, "mean_absolute_difference_as_percent_of_the_mean_size": 9.4, "mean_absolute_difference_in_changes_between_members_as_percent_of_their_mean_size": 7.0}}}]}